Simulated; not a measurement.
{"formula": "Th2Al2Se", "space_group": "R-3m", "property": "plasma frequency and Fermi velocity", "method": {"name": "r²SCAN+rVV10", "program": "The DFT code and BoltzTraP2 26.3.1", "known_error": "In our tests on 28 metals, its plasma frequencies missed the measured ones by 13% in the median and were mostly too high, most of all in the magnets Fe and FeSn, at 1.7 and 2.6 times the measured."}, "notes": ["BoltzTraP2 interpolated the bands from 1248 irreducible k-points. The sums over the Fermi surface are at 300 K, without spin–orbit coupling. The plasma frequency is Drude's, unscreened. All electrons are taken to have one mean free path λ, which isn't calculated. Correlations that make electrons heavier are left out."], "values": {"plasma_frequency_eV": 3.53, "rms_fermi_velocity_1e5_m_per_s": 5.48, "resistivity_times_mean_free_path_1e-16_ohm_m2": 22.8, "lowest_plasma_frequency_eV": 2.98, "highest_plasma_frequency_eV": 3.77, "resistivity_times_mean_free_path_along_best_axis_1e-16_ohm_m2": 20.4, "resistivity_times_mean_free_path_along_worst_axis_1e-16_ohm_m2": 30.0}, "structure": {"cell": {"a": 4.278, "c": 23.446}, "sites": [["Th", "6c", 0, 0, 0.4117], ["Al", "6c", 0, 0, 0.1695], ["Se", "3a", 0, 0, 0]], "relaxed_in": "r²SCAN+rVV10", "starting_structure": "a guess, made by putting other elements into another crystal's structure, and relaxing or resizing it with learned potentials"}, "ground_state": {"method": "r²SCAN+rVV10", "program": "dft", "energy_above_hull_meV_per_atom": 0, "magnetic_order": "none"}, "notes_on_the_results": {"notes": ["The plasma frequency is 3.77 eV in the ab plane and 2.98 along c, with a root mean square of 3.53. On their own k-mesh, these sums have 0.39 states per eV and atom at the Fermi level.", "The resistivity times λ is 20.4 × 10⁻¹⁶ Ω m² in the ab plane and 30.0 along c, with a harmonic mean of 22.8."]}, "run_times": {"this_property": ["r²SCAN+rVV10 single point with band energies (5 atoms, 400 k-points, bands at 80 k-points): 13 s on 4 vCPUs (Intel Xeon).", "r²SCAN+rVV10 single point with band energies, 6 runs (5 atoms, 400 k-points): from 5 s (bands at 512 k-points) to 10 s (bands at 1,248 k-points) on 16 vCPUs (Intel Xeon), summing to 42 s.", "BoltzTraP2, band interpolation and Boltzmann transport, 4 runs (5 atoms, 6 bands): from 4 s (80 irreducible k-points) to 10 s (1,248 irreducible k-points) on 4 vCPUs (Intel Xeon), summing to 25 s.", "Together these used 14 vCPU-minutes."]}}